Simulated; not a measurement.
{"formula": "Sr5Ga9", "space_group": "Cmcm", "property": "Bader charges", "method": {"name": "r²SCAN, with Bader's analysis of the density", "program": "our DFT code", "known_error": "In our tests on over 100 crystals, our DFT code's and VASP's mean charges of an element differed by 0.01 e in the median, and by about 0.3 e at most, in perchlorates, where our DFT code's match a calculation with all the electrons."}, "notes": ["Sites are numbered by element in the order of the structure's list, and are given only where an element's atoms differ by 0.05 e or more.", "A Bader charge is not an oxidation state: in a salt it's usually smaller, and in an alloy it also counts how the atoms share the space.", "Our own script averages the atoms' charges, and gives any maximum of the density on a bond between two like atoms of a non-metal or metalloid to those atoms.", "Electrons between the atoms, as in an electride, count as an atom's unless the density has a maximum there."], "structure": {"cell": {"a": 4.664, "b": 11.066, "c": 26.458}, "sites": [["Sr", "4c", 0, 0.1258, 0.25], ["Sr", "8f", 0, 0.1585, 0.6668], ["Sr", "8f", 0, 0.351, 0.5417], ["Ga", "4c", 0, 0.4243, 0.25], ["Ga", "8f", 0, 0.0467, 0.5476], ["Ga", "8f", 0, 0.1298, 0.1222], ["Ga", "8f", 0, 0.3642, 0.0848], ["Ga", "8f", 0, 0.4588, 0.6606]], "relaxed_in": "r²SCAN", "starting_structure": "a guess, made by putting other elements into another crystal's structure, and relaxing or resizing it with learned potentials"}, "values": {"mean_charges_e": {"Sr": 1.3, "Ga": -0.72}, "charges_of_unlike_sites_e": {"Ga1": -1.28, "Ga2": -0.64, "Ga3": -0.63, "Ga4": -0.65, "Ga5": -0.67}, "mean_basin_volumes_Å3": {"Sr": 20.3, "Ga": 26.6}}, "ground_state": {"method": "r²SCAN", "program": "our DFT code", "energy_above_hull_meV_per_atom": 38, "magnetic_order": "none"}, "run_times": {"this_property": ["Our DFT code, r²SCAN single point with Bader charges (28 atoms, 150 k-points): 77 s on 16 vCPUs (Intel Xeon)."]}}